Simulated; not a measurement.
{"material": "F-43m BN(100) on P4₃2₁2 ZnP₂(001)", "family": "junctions of semiconductors and insulators", "design": {"substrate": "ZnP2", "film": "BN F-43m", "fit": 1}, "method": "One abrupt interface between two stoichiometric slabs in vacuum, at 0 K, with the film strained to the substrate. Indices are on the axes of each space group's standard setting. Each crystal was relaxed beforehand in r²SCAN+rVV10 in VASP. The learned potential PET-MAD ranked its faces and endings, and with D3 chose the arrangement, and but for magnetic metals and some other magnets set the film's thinning and inner displacements and each slab's far face, which DFT holds as they are. r²SCAN+rVV10 in our DFT code (PAW, 480 eV, dipole correction) relaxed up to 6 Å on each side of the interface, and the same atoms of each slab alone, for up to three pairs of endings. The values are those of the pair with the highest work of separation less the cost of its two cuts, which is the potential's less what the bare slabs gain in DFT. Band edges are those of the unstrained bulk crystals in HSE06, plus any spin–orbit shift from r²SCAN in VASP, lined up by the atoms' potentials in each slab's middle, and followed to the interface along any field there.", "check_against_measurements": {"summary": "The valence offsets were compared with published measurements on 103 pairs, whatever face was measured, and the conduction offsets on 40, many of them derived from measured gaps. They were 0.91 and 0.93 eV off (root mean square). Half of the valence offsets were within 0.38 eV, but 19 missed by over 1 eV, and the worst by 3.9 eV. Sorted afterwards, those with a face that is said to be made neutral by a partly filled plane, or with a warning of a field, did no better than predicting no change, and those with a gap of over 6 eV were about 1.2 eV off. The work and the dipole are unchecked. About a fifth of the library was added after this comparison: most of its magnets, ordered alloys and semimetals, every crystal of over 24 atoms, and those with Pr, Nd or a noble gas.", "properties": {"valence offset": {"bar": "missed, with a mean error in a change of 0.92 eV, against a bar of 0.35 and 1.76 for predicting no change", "least_change_taken_as_resolved": "0.95 eV"}, "conduction offset": {"bar": "missed, with a mean error in a change of 0.70 eV, against a bar of 0.35 and 1.42 for predicting no change", "least_change_taken_as_resolved": "0.95 eV"}}}, "known_limit": "Our DFT code often warns that a k-mesh, which is shifted off Γ, lacks the crystal's symmetry. For 107 bulk crystals with that warning, the HSE06 gaps were within 0.1 eV of VASP's. Its effect on the slabs is untested.", "warnings": ["Nothing tests how far the two crystals would react in time, or whether this interface could be grown. Other faces, endings or oxygen contents can give very different values."], "caution": "Some of these results are doubtful; see the notes after them.", "substrate": {"formula": "ZnP2", "space_group": "P4_32_12", "lattice_lengths_A": [5.037, 5.037, 18.366], "face": "(001)", "cells_in_the_ending": 1, "outer_planes_before_relaxing": "ZnP, P₂ at 1.4 Å, ZnP at 2.7 Å", "on_the_relaxed_bare_face": "each element's outermost atom lies at a depth of 0.0 Å for P and 0.4 Å for Zn", "hse06_gap_eV": 2.12, "r2scan_rvv10_gap_without_spin_orbit_coupling_eV": 1.59, "spin_orbit_coupling_included": true, "bare_ionisation_energy_eV": 5.39, "bare_electron_affinity_eV": 3.27}, "film": {"formula": "BN", "space_group": "F-43m", "lattice_lengths_A": [3.611, 3.611, 3.611], "face": "(100)", "cells_in_the_ending": 2, "outer_planes_before_relaxing": "N, B₂ at 0.9 Å, N₂ at 1.8 Å, B₂ at 2.7 Å", "on_the_relaxed_bare_face": "each element's outermost atom lies at a depth of 0.0 Å for N and 0.9 Å for B", "note": "The lattice lengths are the unstrained crystal's, and the bare levels the strained film's.", "hse06_gap_eV": 5.79, "r2scan_rvv10_gap_without_spin_orbit_coupling_eV": 4.96, "spin_orbit_coupling_included": false, "bare_ionisation_energy_eV": 10.22, "bare_electron_affinity_eV": 4.43}, "fit": "4 cells of BN(100) on 1 of ZnP₂(001), with [011] along [100], in 25.4 Å² and 88 atoms; the film is strained by −1.4% and −1.4% in the plane and +0.7% along its normal", "values": {"valence_offset_eV": -2.12, "conduction_offset_eV": 1.55, "work_of_separation_J_per_m2": 1.41, "shortest_distance_across_A": 1.66, "interface_dipole_eV": 2.71, "alignment": "straddling (type I), with the lower conduction edge in ZnP₂ and the higher valence edge in ZnP₂"}, "standard_errors": {"work_of_separation_J_per_m2": 0.2, "valence_offset_eV": 1.07, "conduction_offset_eV": 1.07, "interface_dipole_eV": 0.98, "shortest_distance_across_A": 0.16}, "definitions": {"valence_offset_eV": "The film's valence edge less the substrate's.", "conduction_offset_eV": "The film's conduction edge less the substrate's.", "work_of_separation_J_per_m2": "The energy to part the interface into two relaxed slabs, with the film still strained.", "shortest_distance_across_A": "The shortest distance between an atom of the substrate and one of the film.", "interface_dipole_eV": "How far joining raises the film's levels against the substrate's, from where a common vacuum level puts them.", "standard_errors": "Rough allowances for tied endings, a field in a slab, charge in r²SCAN's bands or a semimetal's gap on the k-mesh. They aren't statistical, and leave out the method's own error."}, "search": ["the learned potential PET-MAD, with D3's dispersion, relaxed 32 placings of 2 pairs of endings, and has a work of separation of 1.29 J/m² for this one", "ZnP₂ ends, before relaxing and in one cell of its face, in ZnP, P₂ at 1.4 Å, ZnP at 2.7 Å", "BN(100) is made neutral by a partly filled outer plane, and ends, before relaxing and in 2 cells of its face, in N, B₂ at 0.9 Å, N₂ at 1.8 Å, B₂ at 2.7 Å"], "other_endings": ["in the same DFT with BN ending in B, N₂ at 0.9 Å, B₂ at 1.8 Å, N₂ at 2.7 Å, which ranks 0.50 J/m² behind: valence offset +0.03 eV, conduction offset +3.69 eV, dipole +0.75 eV and work of separation 1.02 J/m², with a bare ionisation energy of 6.12 eV for BN and B–P nearest across (its joined cell's furthest atom, of B, moved 0.53 Å)", "another pair of endings ties with the first, in this ranking or in the potential's alone, so its values could have come first"], "bonding": "shortest distance across 1.66 Å (N–P, the film's atom first); contacts within 1.17 times their covalent radii and 0.7 Å of both atoms' shortest: N–P 3.9 per nm² at 1.66 Å, N–Zn 3.9 per nm² at 1.91 Å", "structure": {"cell_A": [[5.037, 0.0, 0.0], [0.0, 5.037, 0.0], [0.0, 0.0, 46.08]], "symbols": "Zn P P P P Zn Zn P P P P Zn Zn P P P P Zn Zn P P P P Zn N B B N N B B N N B B N N B B N N B B N N B B N N B B N N B B N N B B N N B B N N B B N N B B N N B B N N B B N N B B N N B B N", "substrate_atoms": 24, "positions_from_the_learned_potential_A": [[2.03, 4.4, 7.22], [3.63, 1.01, 6.81], [2.63, 2.39, 8.16], [0.03, 0.04, 8.21], [0.97, 1.59, 9.4], [4.34, 3.27, 9.55], [1.74, 0.68, 11.4], [3.43, 4.04, 11.56], [5.0, 4.94, 12.75], [2.56, 2.42, 12.79], [4.12, 1.52, 13.98], [0.77, 3.2, 14.13], [3.2, 0.77, 15.99], [1.52, 4.12, 16.15], [2.42, 2.56, 17.34], [4.94, 5.0, 17.38], [4.05, 3.42, 18.57], [0.68, 1.74, 18.71], [3.31, 4.38, 20.56], [1.6, 0.99, 20.71], [0.07, 0.07, 21.93], [2.43, 2.66, 21.89], [0.8, 3.38, 23.14], [4.13, 1.82, 23.13], [1.22, 1.06, 39.27], [1.22, 2.04, 38.31], [3.74, 2.59, 38.31], [2.48, 2.32, 37.47], [2.48, 4.84, 37.47], [4.98, 1.06, 36.54], [2.5, 1.06, 36.54], [1.22, 1.06, 35.66], [3.74, 1.06, 35.65], [1.22, 2.32, 34.74], [3.74, 2.32, 34.74], [2.48, 2.32, 33.83], [2.48, 4.84, 33.83], [5.0, 1.06, 32.92], [2.48, 1.06, 32.92], [1.22, 1.06, 32.02], [3.74, 1.06, 32.02], [3.74, 4.84, 31.11], [3.74, 2.32, 31.11], [2.48, 2.32, 30.2], [2.48, 4.84, 30.2], [5.0, 1.06, 29.29], [2.48, 1.06, 29.29], [1.22, 1.06, 28.38], [3.74, 1.06, 28.38], [3.74, 4.83, 27.5], [3.74, 2.33, 27.49], [2.46, 2.32, 26.53], [2.47, 4.84, 26.55], [4.74, 1.04, 25.81], [2.74, 1.06, 25.79], [3.74, 1.02, 24.8], [3.74, 3.58, 39.27], [3.74, 4.56, 38.31], [1.22, 0.07, 38.31], [5.0, 4.84, 37.47], [5.0, 2.32, 37.47], [2.46, 3.58, 36.54], [5.02, 3.58, 36.54], [3.74, 3.58, 35.66], [1.22, 3.58, 35.65], [3.74, 4.84, 34.74], [1.22, 4.84, 34.74], [5.0, 4.84, 33.83], [5.0, 2.32, 33.83], [2.48, 3.58, 32.92], [5.0, 3.58, 32.92], [3.74, 3.58, 32.02], [1.22, 3.58, 32.02], [1.22, 2.32, 31.11], [1.22, 4.84, 31.11], [5.0, 4.84, 30.2], [5.0, 2.32, 30.2], [2.48, 3.58, 29.29], [5.0, 3.58, 29.29], [3.74, 3.58, 28.37], [1.22, 3.58, 28.37], [1.22, 2.31, 27.48], [1.22, 4.84, 27.49], [5.01, 4.84, 26.57], [5.01, 2.31, 26.55], [2.46, 3.6, 25.63], [5.03, 3.59, 25.67], [1.22, 3.62, 24.73]], "relaxed_positions_A": [[2.03, 4.4, 7.22], [3.63, 1.01, 6.81], [2.63, 2.39, 8.16], [0.03, 0.04, 8.21], [0.97, 1.59, 9.4], [4.34, 3.27, 9.55], [1.74, 0.68, 11.4], [3.43, 4.04, 11.56], [5.0, 4.94, 12.75], [2.56, 2.42, 12.79], [4.12, 1.52, 13.98], [0.77, 3.2, 14.13], [3.2, 0.77, 15.99], [1.52, 4.12, 16.15], [2.42, 2.56, 17.34], [4.94, 5.0, 17.38], [4.04, 3.43, 18.58], [0.68, 1.74, 18.73], [3.32, 4.38, 20.6], [1.6, 1.0, 20.74], [0.09, 0.06, 21.97], [2.44, 2.66, 21.93], [0.8, 3.36, 23.19], [4.12, 1.81, 23.2], [1.21, 0.99, 39.33], [1.21, 1.98, 38.36], [3.73, 2.52, 38.36], [2.47, 2.25, 37.53], [2.47, 4.77, 37.53], [4.97, 1.0, 36.6], [2.49, 0.99, 36.6], [1.21, 0.99, 35.71], [3.73, 0.99, 35.7], [1.21, 2.25, 34.8], [3.73, 2.25, 34.8], [2.47, 2.25, 33.89], [2.47, 4.77, 33.89], [4.99, 0.99, 32.98], [2.47, 0.99, 32.98], [1.21, 0.99, 32.07], [3.73, 0.99, 32.07], [3.73, 4.77, 31.16], [3.73, 2.25, 31.16], [2.47, 2.25, 30.25], [2.47, 4.77, 30.25], [4.99, 0.99, 29.35], [2.47, 0.99, 29.35], [1.21, 1.0, 28.44], [3.73, 1.0, 28.45], [3.73, 4.77, 27.55], [3.73, 2.26, 27.54], [2.46, 2.26, 26.6], [2.47, 4.78, 26.63], [4.73, 0.98, 25.86], [2.73, 1.0, 25.84], [3.73, 0.96, 24.87], [3.73, 3.51, 39.33], [3.73, 4.5, 38.36], [1.21, 0.01, 38.36], [4.99, 4.77, 37.53], [4.99, 2.25, 37.53], [2.45, 3.51, 36.6], [5.01, 3.51, 36.6], [3.73, 3.51, 35.71], [1.21, 3.51, 35.7], [3.73, 4.77, 34.8], [1.21, 4.77, 34.8], [4.99, 4.77, 33.89], [4.99, 2.25, 33.89], [2.47, 3.51, 32.98], [4.99, 3.51, 32.98], [3.73, 3.51, 32.07], [1.21, 3.51, 32.07], [1.21, 2.25, 31.16], [1.21, 4.77, 31.16], [4.99, 4.77, 30.25], [4.99, 2.25, 30.25], [2.47, 3.51, 29.35], [4.99, 3.51, 29.35], [3.73, 3.51, 28.44], [1.21, 3.51, 28.44], [1.21, 2.25, 27.52], [1.21, 4.77, 27.52], [4.99, 4.76, 26.63], [5.0, 2.25, 26.61], [2.6, 3.54, 25.64], [4.89, 3.52, 25.67], [1.23, 3.56, 24.79]], "largest_force_eV_per_A": 0.21}, "notes_on_the_results": {"warnings": ["Alone, the slab of BN has states deep in its gap, as a face that isn't fully reconstructed does. Its bare levels, the dipole and the work may therefore be far from a real surface's, and so may the line-up where the crystals hardly bond."]}, "run_times": ["structure search with the learned potential PET-MAD and D3 (88 atoms): 263 s on 16 vCPUs (AMD EPYC).", "r²SCAN+rVV10 potentials and edges of a bulk crystal in our DFT code, 2 runs (2 to 24 atoms): 5 to 7 s each on 16 vCPUs (AMD EPYC).", "HSE06 band edges of a bulk crystal in our DFT code (24 atoms): 18 s on 60 vCPUs (AMD EPYC).", "HSE06 band edges of a bulk crystal in our DFT code (2 atoms): 6 s on 16 vCPUs (AMD EPYC).", "r²SCAN+rVV10 relaxation of a slab in our DFT code, 5 runs (24 to 88 atoms): 34 to 385 s each on 16 vCPUs (AMD EPYC, Intel Xeon).", "r²SCAN+rVV10 single point of a slab in our DFT code, 5 runs (24 to 88 atoms): 13 to 49 s each on 16 vCPUs (AMD EPYC)."]}